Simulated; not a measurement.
{"formula": "Y(TeO3)Br", "space_group": "Pnma", "property": "Bader charges", "method": {"name": "r²SCAN, with Bader's analysis of the density", "program": "our DFT code", "known_error": "In our tests on over 100 crystals, our DFT code's and VASP's mean charges of an element differed by 0.01 e in the median, and by about 0.3 e at most, in perchlorates, where our DFT code's match a calculation with all the electrons."}, "notes": ["Sites are numbered by element in the order of the structure's list, and are given only where an element's atoms differ by 0.05 e or more.", "A Bader charge is not an oxidation state: in a salt it's usually smaller, and in an alloy it also counts how the atoms share the space.", "Our own script averages the atoms' charges, and gives any maximum of the density on a bond between two like atoms of a non-metal or metalloid to those atoms.", "The values leave out spin–orbit coupling.", "The remaining notes are on the crystal's structure and ground state.", "The gap in r²SCAN is typically 20 to 30% too narrow, by our tests."], "structure": {"cell": {"a": 7.556, "b": 6.936, "c": 9.329}, "sites": [["Y", "4c", 0.0959, 0.25, 0.0257], ["Te", "4c", 0.193, 0.25, 0.6322], ["Br", "4c", 0.4424, 0.25, 0.1823], ["O", "4c", 0.2458, 0.25, 0.8261], ["O", "8d", 0.1393, 0.5664, 0.0688]], "relaxed_in": "r²SCAN", "starting_structure": "a guess, made by putting other elements into another crystal's structure, and relaxing or resizing it with learned potentials"}, "values": {"mean_charges_e": {"Y": 2.28, "Te": 2.37, "Br": -0.74, "O": -1.3}, "charges_of_unlike_sites_e": {"O1": -1.27, "O2": -1.32}, "mean_basin_volumes_Å3": {"Y": 13.0, "Te": 20.7, "Br": 38.6, "O": 16.6}}, "ground_state": {"method": "r²SCAN", "program": "our DFT code", "energy_above_hull_meV_per_atom": 0, "magnetic_order": "none"}, "run_times": {"this_property": ["Our DFT code, r²SCAN single point with Bader charges (24 atoms, 90 k-points): 17 s on 16 vCPUs (Intel Xeon)."]}}